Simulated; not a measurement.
{"series": "Ordered monolayers: R–NH₂ → RNH₂*; bare Pt(111); 4.28 molecules per nm²", "what_changes": "the tail", "about": "These values are gathered from the members' own records, and the series may have further members that aren't given here. A pair of members is compared in the methods that have both. The methods disagree on it if two put it in opposite orders, each by more than any stated margin, and it's otherwise too close to tell if one is within that margin. Signs are counted likewise. A percentage is null where the mean size is within the margin. Agreement between methods doesn't show that they're right.", "quantities": [{"quantity": "the energy of the equation, per molecule, in eV", "methods_and_checks": ["Plane-wave PAW DFT in VASP 6.6.1, at 0 K with no vibrations. rev-vdW-DF2 relaxed the structures, and r²SCAN+rVV10, optB88-vdW and BEEF-vdW are single points on those. These calculations missed our marks against measured monolayers, as their changes of work function are off by 69 to 87%, mostly too negative, and their energies are unchecked. A second, harder search of 55 random layers found a packing over 0.1 eV lower for 3 of them, by up to 0.3 eV (16%). It moved their changes of work function, which depend strongly on the packing, by about 0.14 eV (12%) on average, and by up to 1.6 eV."], "members": [{"member": "R = butyl", "rev-vdW-DF2": -1.29, "r²SCAN+rVV10": -1.42, "optB88-vdW": -1.39, "BEEF-vdW": -0.82}, {"member": "R = phenyl", "note": "This layer is overcrowded: in rev-vdW-DF2 that of 3.75 per nm², at -1.44 eV a molecule, is lower even per area. Not every molecule has a bond to the face, going by distances. A ring has leant over, and binds the metal through its own carbons, so its values are unlike an upright layer's, which in BEEF-vdW is often the lower.", "rev-vdW-DF2": -1.25, "r²SCAN+rVV10": -1.43, "BEEF-vdW": -0.56}, {"member": "R = octyl", "rev-vdW-DF2": -1.62, "r²SCAN+rVV10": -1.78, "optB88-vdW": -1.86, "BEEF-vdW": -1.06}, {"member": "R = dodecyl", "rev-vdW-DF2": -1.92, "r²SCAN+rVV10": -2.08, "optB88-vdW": -2.3, "BEEF-vdW": -1.23}, {"member": "R = octadecyl", "rev-vdW-DF2": -2.48, "r²SCAN+rVV10": -2.62, "optB88-vdW": -3.07, "BEEF-vdW": -1.78}]}, {"quantity": "the change of work function, in eV", "methods_and_checks": ["Plane-wave PAW DFT in VASP 6.6.1, at 0 K with no vibrations. rev-vdW-DF2 relaxed the structures, and r²SCAN+rVV10, optB88-vdW and BEEF-vdW are single points on those. These calculations missed our marks against measured monolayers, as their changes of work function are off by 69 to 87%, mostly too negative, and their energies are unchecked. A second, harder search of 55 random layers found a packing over 0.1 eV lower for 3 of them, by up to 0.3 eV (16%). It moved their changes of work function, which depend strongly on the packing, by about 0.14 eV (12%) on average, and by up to 1.6 eV."], "members": [{"member": "R = butyl", "rev-vdW-DF2": -3.43, "r²SCAN+rVV10": -3.48, "optB88-vdW": -3.41, "BEEF-vdW": -3.33}, {"member": "R = phenyl", "note": "This layer is overcrowded: in rev-vdW-DF2 that of 3.75 per nm², at -1.44 eV a molecule, is lower even per area. Not every molecule has a bond to the face, going by distances. A ring has leant over, and binds the metal through its own carbons, so its values are unlike an upright layer's, which in BEEF-vdW is often the lower.", "rev-vdW-DF2": -2.85, "r²SCAN+rVV10": -2.89, "BEEF-vdW": -2.72}, {"member": "R = octyl", "rev-vdW-DF2": -3.39, "r²SCAN+rVV10": -3.43, "optB88-vdW": -3.36, "BEEF-vdW": -3.3}, {"member": "R = dodecyl", "rev-vdW-DF2": -3.43, "r²SCAN+rVV10": -3.47, "optB88-vdW": -3.42, "BEEF-vdW": -3.35}, {"member": "R = octadecyl", "rev-vdW-DF2": -3.42, "r²SCAN+rVV10": -3.47, "optB88-vdW": -3.39, "BEEF-vdW": -3.35}]}]}